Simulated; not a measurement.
{"material": "P-3m1 AgBiS₂(0001) on P-3m1 Mg₃Sb₂(0001)", "family": "junctions of semiconductors and insulators", "design": {"substrate": "Mg3Sb2", "film": "AgBiS2", "fit": 1}, "method": "Our DFT code. r²SCAN+rVV10 with PAW at 480 eV and a dipole correction, on two stoichiometric slabs that meet at one interface, in vacuum. A metal's slab is about 12 Å thick, and another's about 18 to 22 Å, or less in the densest crystals. The learned potential PET-MAD, with D3, thins the strained film, relaxes each slab's far face, and searches the placings of a few stored endings. It moves a magnetic metal, and some other magnets, only as a whole, and those thin as a usual metal does. For up to three pairs of endings, DFT then relaxes up to 6 Å on each side of the interface, with the rest of the film rigid, and the same atoms of each slab alone. The values are those of the pair with the highest work of separation less the cost of its two cuts, which is the potential's less what the bare slabs gain in DFT. Band edges are the unstrained bulk crystals' in HSE06, plus spin–orbit shifts from r²SCAN in VASP where an element is as heavy as Cu (in a magnet, only with Se, Br, Te or I). They are lined up by the atoms' potentials in each slab's middle, and followed to the interface along any field there. Where a metal's carriers enter r²SCAN's own bands, they are read just behind the relaxed atoms. The crystals were relaxed once beforehand in VASP's r²SCAN+rVV10, and PET-MAD ranked their faces.", "check_against_measurements": {"summary": "The valence offsets were compared with published measurements on 103 pairs, whatever face was measured, and the conduction offsets on 40, many of them derived from measured gaps. They were 0.91 and 0.93 eV off (root mean square). Half of the valence offsets were within 0.38 eV, but 19 missed by over 1 eV, and the worst by 3.9 eV. Sorted afterwards, those with a face that is said to be made neutral by a partly filled plane, or with a warning of a field, did no better than predicting no change, and those with a gap of over 6 eV were about 1.2 eV off. The work and the dipole are unchecked. About a fifth of the library was added after this comparison: most of its magnets, ordered alloys and semimetals, every crystal of over 24 atoms, and those with Pr, Nd or a noble gas.", "properties": {"valence offset": {"bar": "missed, with a mean error in a change of 0.92 eV, against a bar of 0.35 and 1.76 for predicting no change", "least_change_taken_as_resolved": "0.95 eV"}, "conduction offset": {"bar": "missed, with a mean error in a change of 0.70 eV, against a bar of 0.35 and 1.42 for predicting no change", "least_change_taken_as_resolved": "0.95 eV"}}}, "no_result": "The band edges of bulk AgBiS₂ couldn't be calculated, so no DFT was run on the interface. The electrons did not reach self-consistency.", "run_times": ["structure search with the learned potential PET-MAD and D3 (156 atoms): 270 s on 16 vCPUs (Intel Xeon).", "r²SCAN+rVV10 potentials and edges of a bulk crystal in our DFT code, 2 runs (5 to 12 atoms): 5 to 9 s each on 16 vCPUs (AMD EPYC).", "HSE06 band edges of a bulk crystal in our DFT code, 2 runs (5 to 12 atoms): 8 to 21 s each on 16 vCPUs (AMD EPYC, Intel Xeon)."]}